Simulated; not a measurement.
{"formula": "MgNb2S4", "space_group": "Pnnm", "property": "effective masses", "method": {"name": "r²SCAN without spin–orbit coupling or phonons, as the bare bands' conductivity masses, averaged over each edge's carriers at 300 K", "program": "The DFT code and BoltzTraP2 26.3.1", "known_error": "In our tests against HSE06 with spin–orbit coupling, r²SCAN's mean masses were 8% off for the electrons of 12 semiconductors and 13% off for the holes of nine, which were mostly too light."}, "notes": ["A carrier's mass is the harmonic mean over directions.", "The distance to the next band is the least at one k-point, among the states within 0.1 eV of the edge.", "Coordinates of k are in the reciprocal axes of the conventional cell."], "structure": {"cell": {"a": 5.802, "b": 12.895, "c": 3.386}, "sites": [["Mg", "2a", 0, 0, 0], ["Nb", "4g", 0.0077, 0.2519, 0], ["S", "4g", 0.3273, 0.8714, 0], ["S", "4g", 0.3261, 0.6275, 0]], "relaxed_in": "r²SCAN", "starting_structure": "a guess, made by putting other elements into another crystal's structure, and relaxing or resizing it with learned potentials"}, "values": {"electron_mass_mₑ": 0.67, "electron_masses_by_direction_mₑ": {"along b": 0.46, "along a": 0.84, "along c": 0.9}, "electron_density_of_states_mass_mₑ": 1.9, "effective_density_of_conduction_states_at_300_K_per_cm3": 6.7e+19, "conduction_bottom_at": "near k = (0.5, 0, 0.15)", "distance_to_the_next_conduction_band_eV": 0.0, "hole_mass_mₑ": 0.55, "hole_masses_by_direction_mₑ": {"along c": 0.48, "along b": 0.59, "along a": 0.6}, "hole_density_of_states_mass_mₑ": 0.54, "effective_density_of_valence_states_at_300_K_per_cm3": 1e+19, "valence_top_at": "Γ", "distance_to_the_next_valence_band_eV": 0.73}, "ground_state": {"method": "r²SCAN", "program": "dft", "energy_above_hull_meV_per_atom": 0, "magnetic_order": "none"}, "notes_on_the_results": {"notes": ["The remaining notes are on the crystal's structure and ground state.", "At its size, the gap in r²SCAN is typically 20 to 40% too narrow, by our tests, and can be under half the real one."]}, "run_times": {"this_property": ["r²SCAN single point with band energies, 6 runs (14 atoms, 100 k-points): from 8 s (bands at 71 k-points) to 14 s (bands at 320 k-points) on 16 vCPUs (AMD EPYC), summing to 72 s.", "r²SCAN single point with band energies (14 atoms, 100 k-points, bands at 1 k-point): 9 s on 4 vCPUs (AMD EPYC).", "BoltzTraP2, band interpolation and Boltzmann transport (14 atoms, 4 bands, 572 irreducible k-points): 25 s on 4 vCPUs (AMD EPYC).", "Together these used 21 vCPU-minutes."]}}